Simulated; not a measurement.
{"series": "Core-level shifts of Al in zinc-blende ZnSe", "what_changes": "its site, its partner and the charge", "about": "These values are gathered from the members' own records, and the series may have further members that aren't given here. A pair of members is compared in the methods that have both. The methods disagree on it if two put it in opposite orders, each by more than any stated margin, and it's otherwise too close to tell if one is within that margin. Signs are counted likewise. A percentage is null where the mean size is within the margin. Agreement between methods doesn't show that they're right.", "quantities": [{"quantity": "its Al 2p shift, against the line of Al_Zn(+1) in the same crystal, in eV", "methods_and_checks": ["Each is a ΔSCF shift in VASP, with a whole core hole, on r²SCAN's structure in a cell of 216 sites, and is positive for a higher binding energy. A small v is a vacancy. This method missed its lab check: r²SCAN's shifts of hosts' atoms were a mean 56% off those measured for the same bonds at surfaces, at interfaces and in films, mostly too large at charged defects and too small at neutral ones, and its shifts of guests were 89% off. That of Si–H in silicon had the wrong sign, and no metal's line was checked. In our tests on a few gas molecules, the frozen core of this PAW file for Al put two Al 2p shifts a mean 0.15 eV (12%) off all-electron ΔSCF's in PySCF."], "members": [{"member": "Al_Zn–H_i(0)", "note": "The Al has 1 H at 1.62 Å and 4 Se at 2.44 to 2.79 Å.", "r²SCAN": -1.07, "HSE06": -1.07, "PBEsol": -1.03}, {"member": "Al_Zn–In_Zn(0)", "note": "The Al has 4 Se at 2.45 to 2.58 Å and 1 In at 2.76 Å.", "r²SCAN": -0.81, "HSE06": -0.79, "PBEsol": -0.7}, {"member": "Al_Zn–Li_Zn(0)", "note": "The Al has 4 Se at 2.37 to 2.42 Å.", "r²SCAN": -0.38, "HSE06": -0.39, "PBEsol": -0.36}, {"member": "Al_Zn–N_Se(0)", "note": "The Al has 1 N at 1.85 Å and 3 Se at 2.48 Å.", "r²SCAN": -0.62, "HSE06": -0.63, "PBEsol": -0.56}, {"member": "Al_Zn–v_Zn(-1)", "note": "The Al has 4 Se at 2.35 to 2.43 Å.", "r²SCAN": -0.8, "HSE06": -0.81, "PBEsol": -0.75}], "agreement": {"margin": 0.1, "all methods": {"on_each_member's_sign": {"agree": 5, "disagree": 0}, "on_each_pair's_order": {"agree": 9, "disagree": 0, "too_close_to_tell": 1}}, "HSE06 against r²SCAN": {"on_each_member's_sign": {"agree": 5, "disagree": 0}, "on_each_pair's_order": {"agree": 9, "disagree": 0, "too_close_to_tell": 1}, "mean_difference": -0.002, "mean_absolute_difference_as_percent_of_the_mean_size": 1.4, "mean_absolute_difference_in_changes_between_members_as_percent_of_their_mean_size": 4.5}, "PBEsol against r²SCAN": {"on_each_member's_sign": {"agree": 5, "disagree": 0}, "on_each_pair's_order": {"agree": 9, "disagree": 0, "too_close_to_tell": 1}, "mean_difference": 0.056, "mean_absolute_difference_as_percent_of_the_mean_size": 7.6, "mean_absolute_difference_in_changes_between_members_as_percent_of_their_mean_size": 12.7}}}]}